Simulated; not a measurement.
{"formula": "AgAlS2", "space_group": "Pna2_1", "property": "a calculation that gave no result", "of": {"calculation": "a switching path"}, "method": {"name": "a switching path, for the crystal as relaxed in r²SCAN", "program": "The DFT code for the ground state"}, "notes": ["The remaining notes are on the crystal's structure and ground state.", "r²SCAN puts Cu's and Ag's filled d levels too high, so such a compound's gap is typically 0.6 to 1.1 eV too narrow, and can close."], "structure": {"cell": {"a": 6.596, "b": 8.007, "c": 6.456}, "sites": [["Ag", "4a", 0.0853, 0.1262, 0], ["Al", "4a", 0.0702, 0.6255, 0.008], ["S", "4a", 0.0564, 0.6054, 0.6584], ["S", "4a", 0.1012, 0.1437, 0.6075]], "relaxed_in": "r²SCAN", "starting_structure": "a guess, made by putting other elements into another crystal's structure, and relaxing or resizing it with learned potentials"}, "ground_state": {"method": "r²SCAN", "program": "dft", "energy_above_hull_meV_per_atom": 0, "magnetic_order": "none"}, "notes_on_the_results": {"notes": ["The polarisation would be the change from a reference, a non-polar structure halfway to the reversed crystal, and each near one that DFT was given couldn't be relaxed, or changed too far as it relaxed. The search went on to far references, which take a large shear, or a shift of over 1.2 Å for some atom or 0.56 Å as a root mean square. Their paths' values are printed only for comparison, since a real crystal may well not switch by so long a route. A far one, in space group P2/c, lies 309 meV per atom above the crystal. Its unrelaxed path's barrier is 309 meV per atom, and it carries 0.2 μC/cm². A far one, in space group C222_1, lies 274 meV per atom above the crystal. Its unrelaxed path's barrier is 716 meV per atom, and it carries 30.1 μC/cm². Of six far references that were found, DFT was given only the two that a learned potential, PET-OMat, chose after relaxing each itself. No value here is the potential's."]}, "run_times": {"this_calculation": ["r²SCAN relaxation, 3 runs (16 atoms): from 23 s (30 k-points, 7 steps) to 57 s (32 k-points, 15 steps) on 4 vCPUs (AMD EPYC), summing to 2.1 min.", "r²SCAN relaxation, 3 runs (16 atoms): from 8 s (54 k-points, 2 steps) to 14 s (36 k-points, 13 steps) on 16 vCPUs (AMD EPYC), summing to 31 s.", "r²SCAN single point, 2 runs (16 atoms): 17 s (126 k-points) and 28 s (120 k-points) on 4 vCPUs (AMD EPYC).", "r²SCAN single point (16 atoms, 120 k-points): 8 s on 16 vCPUs (AMD EPYC).", "The learned potential PET-OMat, screening of polarisation-switching paths (16 atoms, 6 paths): 33 s on 4 vCPUs (Intel Xeon).", "r²SCAN single point with band energies, 2 runs (16 atoms): 15 s (72 k-points, bands at 133 k-points) and 16 s (64 k-points, bands at 86 k-points) on 16 vCPUs (AMD EPYC).", "r²SCAN single point with band energies, 2 runs (16 atoms): 22 s (72 k-points, bands at 5 k-points) and 25 s (64 k-points, bands at 4 k-points) on 4 vCPUs (AMD EPYC).", "r²SCAN single point with Berry-phase polarisation, 3 runs (16 atoms): from 75 s (150 k-points) to 87 s (180 k-points) on 4 vCPUs (AMD EPYC), summing to 4.0 min.", "r²SCAN single point with Berry-phase polarisation, 18 runs (16 atoms): from 35 s (180 k-points) to 70 s (150 k-points) on 16 vCPUs (AMD EPYC), summing to 16 min.", "Together these used 5.0 vCPU-hours."]}}